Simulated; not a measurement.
{"material": "Cmcm Pd₃S(110) on R-3 TiNb₃O₆(10-11)", "family": "metals on semiconductors and insulators", "design": {"substrate": "TiNb3O6", "film": "Pd3S", "fit": 1}, "method": "One abrupt interface between two stoichiometric slabs in vacuum, at 0 K, with the film strained to the substrate. Indices are on the axes of each space group's standard setting. Each crystal was relaxed beforehand in r²SCAN+rVV10 in VASP. The learned potential PET-MAD ranked its faces and endings, and with D3 chose the arrangement, and but for magnetic metals and some other magnets set the film's thinning and inner displacements and each slab's far face, which DFT holds as they are. r²SCAN+rVV10 in our DFT code (PAW, 480 eV, dipole correction) relaxed up to 6 Å on each side of the interface, and the same atoms of each slab alone, for up to three pairs of endings. The values are those of the pair with the highest work of separation less the cost of its two cuts, which is the potential's less what the bare slabs gain in DFT. Band edges are those of the unstrained bulk crystals in HSE06, plus any spin–orbit shift from r²SCAN in VASP, lined up by the atoms' potentials in each slab's middle, and followed to the interface along any field there.", "check_against_measurements": {"summary": "The barriers were compared with published measurements on 249 pairs, whatever face was measured and with a pair's two barriers related by its measured gap, and were 0.45 eV off for electrons and 0.53 for holes (root mean square), with the largest misses on wide gaps. Their differences between two substrates under one metal beat predicting none, though for electrons only narrowly without the gaps of over 5 eV, but those between two metals on one substrate didn't: they were 0.44 eV off against 0.38, though 70% of those measured at 0.2 eV or more had the right sign. The works were compared with those of 62 pairs, mostly from liquid drops on ceramics or glass and then raised by 28% (the median by which the solid metals' calculated surface energies exceed their liquids' measured surface tensions), and were 0.76 J/m² too high on average, most of all on nitrides, SiC and diamond, and their differences were worse than predicting none (1.04 against 0.54 J/m²). The dipole is unchecked. Where two metals' barriers were calculated to differ by 0.65 eV or more, the measured difference was typically a third of that, so a ranking of metals is the calculation's, and may not hold in real contacts. The 25 electron barriers that were calculated at 0.6 eV or less, with 1.5 eV or more for holes, were 0.5 eV too low on average. About a fifth of the library was added after this comparison: most of its magnets, ordered alloys and semimetals, every crystal of over 24 atoms, and those with Pr, Nd or a noble gas. Eleven electron barriers with those metals, seven of them Cr's, were then 0.77 eV off, or 0.43 without Cr on BN, which was 2.2 eV too low. Three more were stopped unfinished.", "properties": {"electron barrier": {"bar": "missed, with an error in a change of substrate of 0.63 eV, against a bar of 0.40 and 1.31 for predicting no change", "least_change_taken_as_resolved": "0.65 eV"}, "hole barrier": {"bar": "missed, with an error in a change of substrate of 0.80 eV, against a bar of 0.40 and 1.71 for predicting no change", "least_change_taken_as_resolved": "0.8 eV"}}, "failed": {"a barrier's change between two metals on one substrate": "an error of 0.44 eV, against a bar of 0.40 and 0.38 for predicting no change", "work of separation": "an error in a change of 1.04 J/m², against a bar of 0.45 and 0.54 for predicting no change"}}, "known_limit": "Against measurements of liquid metals on crystals with a gap, this method's works of separation did worse than predicting no change. They are those of ideal, clean faces, and can be many times the measured ones, above all on diamond, SiC and nitrides.", "warnings": ["Nothing tests how far the two crystals would react in time, or whether this interface could be grown. Other faces, endings or oxygen contents can give very different values."], "caution": "Some of these results are doubtful; see the notes after them.", "substrate": {"formula": "TiNb3O6", "space_group": "R-3", "lattice_lengths_A": [7.904, 7.904, 14.392], "face": "(10-11)", "cells_in_the_ending": 1, "outer_planes_before_relaxing": "O, O at 0.5 Å, TiNbO at 0.9 Å, O₂ at 1.5 Å", "on_the_relaxed_bare_face": "each element's outermost atom lies at a depth of 0.0 Å for O, 0.8 Å for Nb and 1.2 Å for Ti", "hse06_gap_eV": 1.35, "r2scan_rvv10_gap_without_spin_orbit_coupling_eV": 0.72, "spin_orbit_coupling_included": true, "bare_ionisation_energy_eV": 4.94, "bare_electron_affinity_eV": 3.59}, "film": {"formula": "Pd3S", "space_group": "Cmcm", "lattice_lengths_A": [7.367, 5.358, 6.299], "face": "(110)", "cells_in_the_ending": 1, "outer_planes_before_relaxing": "Pd, Pd at 0.3 Å, S at 1.0 Å, Pd at 1.7 Å", "on_the_relaxed_bare_face": "each element's outermost atom lies at a depth of 0.0 Å for Pd and 0.2 Å for S", "note": "The lattice lengths are the unstrained crystal's, and the bare levels the strained film's.", "bare_work_function_eV": 4.84}, "fit": "3 cells of Pd₃S(110) on 2 of TiNb₃O₆(10-11), with [1-1-2] along [1-210], in 84.0 Å² and 232 atoms; the film is strained by +1.9% and −4.2% in the plane and +1.5% along its normal", "values": {"electron_barrier_eV": 0.95, "hole_barrier_eV": 0.4, "work_of_separation_J_per_m2": 1.18, "shortest_distance_across_A": 2.05, "interface_dipole_eV": 0.3}, "standard_errors": {"work_of_separation_J_per_m2": 0.08, "electron_barrier_eV": 0.03, "hole_barrier_eV": 0.03, "interface_dipole_eV": 0.33, "shortest_distance_across_A": 0.06}, "definitions": {"electron_barrier_eV": "The substrate's conduction edge less the Fermi level.", "hole_barrier_eV": "The Fermi level less the substrate's valence edge.", "work_of_separation_J_per_m2": "The energy to part the interface into two relaxed slabs, with the film still strained.", "shortest_distance_across_A": "The shortest distance between an atom of the substrate and one of the film.", "interface_dipole_eV": "How far joining raises the film's levels against the substrate's, from where a common vacuum level puts them.", "standard_errors": "Rough allowances for tied endings, a field in a slab, charge in r²SCAN's bands or a semimetal's gap on the k-mesh. They aren't statistical, and leave out the method's own error."}, "search": ["the learned potential PET-MAD, with D3's dispersion, relaxed 96 placings of 3 pairs of endings, and has a work of separation of 1.38 J/m² for this one", "TiNb₃O₆ ends, before relaxing and in one cell of its face, in O, O at 0.5 Å, TiNbO at 0.9 Å, O₂ at 1.5 Å", "Pd₃S ends, before relaxing and in one cell of its face, in Pd, Pd at 0.3 Å, S at 1.0 Å, Pd at 1.7 Å"], "other_endings": ["in the same DFT with Pd₃S ending in Pd, S at 0.6 Å, Pd at 1.3 Å, Pd₂ at 2.0 Å, which ranks 0.08 J/m² behind: electron barrier 1.01 eV, hole barrier 0.34 eV, dipole +0.59 eV and work of separation 1.01 J/m², with a bare work function of 5.19 eV for Pd₃S and Pd–O nearest across (its joined cell's furthest atom, of Pd, moved 1.03 Å)", "in the same DFT with Pd₃S ending in S, Pd at 0.7 Å, Pd₂ at 1.3 Å, Pd at 2.0 Å, which ranks 0.13 J/m² behind: electron barrier 0.94 eV, hole barrier 0.41 eV, dipole +0.96 eV and work of separation 1.06 J/m², with a bare work function of 5.49 eV for Pd₃S and Pd–O nearest across (its joined cell's furthest atom, of S, moved 0.30 Å)", "another pair of endings ties with the first, in this ranking or in the potential's alone, so its values could have come first"], "bonding": "shortest distance across 2.05 Å (Pd–O, the film's atom first); contacts within 1.17 times their covalent radii and 0.7 Å of both atoms' shortest: Pd–O 3.6 per nm² at 2.05–2.22 Å, S–Ti 2.4 per nm² at 2.49–2.71 Å, S–Nb 1.2 per nm² at 2.71 Å, Pd–Nb 1.2 per nm² at 2.86 Å, Pd–Ti 1.2 per nm² at 3.12 Å", "structure": {"cell_A": [[-4.718, 6.342, 0.0], [-8.525, -6.342, 0.0], [0.0, 0.0, 50.4]], "symbols": "O O Nb Ti O O O Nb Nb O O Nb Nb O O O Ti Nb O O O O Nb Ti O O O Nb Nb O O Nb Nb O O O Ti Nb O O O O Nb Ti O O O Nb Nb O O Nb Nb O O O Ti Nb O O O O Nb Ti O O O Nb Nb O O Nb Nb O O O Ti Nb O O O O Nb Ti O O O Nb Nb O O Nb Nb O O O Ti Nb O O O O Nb Ti O O O Nb Nb O O Nb Nb O O O Ti Nb O O O O Nb Ti O O O Nb Nb O O Nb Nb O O O Ti Nb O O O O Nb Ti O O O Nb Nb O O Nb Nb O O O Ti Nb O O S Pd Pd Pd Pd S Pd Pd S Pd Pd Pd Pd S Pd Pd S Pd Pd Pd Pd S Pd Pd S Pd Pd Pd Pd S Pd Pd S Pd Pd Pd Pd S Pd Pd S Pd Pd Pd Pd S Pd Pd S Pd Pd Pd Pd S Pd Pd S Pd Pd Pd Pd S Pd Pd S Pd Pd Pd Pd S Pd Pd", "substrate_atoms": 160, "positions_from_the_learned_potential_A": [[-5.0, 0.92, 6.58], [-2.25, 2.26, 7.02], [-4.32, 2.57, 7.34], [-9.92, -2.55, 7.78], [-8.12, -3.0, 7.58], [-3.4, 4.38, 7.95], [-9.66, -0.67, 8.05], [-4.96, 0.12, 8.35], [-2.41, 1.13, 8.8], [-8.78, -5.76, 8.94], [-10.08, -3.31, 9.49], [-7.93, -3.88, 9.54], [-3.57, 3.52, 9.93], [-7.36, -2.05, 10.24], [-11.69, -0.72, 10.42], [-2.18, 0.36, 10.74], [-7.05, -0.32, 10.87], [-4.1, 1.01, 10.98], [-6.15, 1.51, 11.36], [-3.41, 2.82, 11.83], [-6.93, -0.67, 12.71], [-4.18, 0.65, 13.18], [-6.24, 1.14, 13.53], [-3.28, 2.49, 13.67], [-1.52, 1.82, 13.76], [-5.3, 2.89, 14.11], [-11.52, -2.11, 14.3], [-4.93, 5.0, 14.63], [-10.91, -0.3, 15.01], [-8.78, -0.86, 15.15], [-3.47, 1.6, 15.57], [-1.34, 1.04, 15.71], [-5.42, 2.08, 16.09], [-9.25, -3.49, 16.42], [-5.05, 4.19, 16.61], [-10.72, -1.08, 16.96], [-8.97, -1.75, 17.05], [-12.63, -0.4, 17.19], [-1.44, 0.09, 17.54], [-5.32, 1.41, 18.01], [-8.84, -2.08, 18.89], [-4.18, 5.58, 19.36], [-8.14, -0.27, 19.72], [-5.18, 1.07, 19.85], [-3.43, 0.41, 19.94], [-9.1, -4.87, 20.3], [-4.9, 2.82, 20.48], [-8.74, -2.75, 20.81], [-4.29, 4.62, 21.2], [-10.68, -2.28, 21.33], [-5.37, 0.18, 21.75], [-9.87, -0.38, 21.89], [-0.7, 0.66, 22.27], [-2.63, 1.43, 22.6], [-8.86, -3.57, 22.79], [-4.1, 3.84, 23.14], [-10.88, -3.17, 23.23], [-7.91, -1.82, 23.37], [-9.97, -1.33, 23.72], [-7.22, -0.01, 24.19], [-2.22, 2.84, 25.07], [-8.0, -2.19, 25.54], [-10.05, -1.69, 25.91], [-7.09, -0.36, 26.03], [-11.96, -1.03, 26.15], [-2.47, 0.06, 26.46], [-8.72, -4.96, 26.67], [-2.14, 2.18, 27.01], [-8.1, -3.16, 27.38], [-4.05, 2.67, 27.5], [-7.27, -1.26, 27.92], [-11.76, -1.81, 28.13], [-9.22, -0.78, 28.48], [-4.48, 0.04, 28.78], [-2.23, 1.32, 28.94], [-7.88, -3.95, 29.28], [-4.24, 1.79, 29.62], [-9.81, -3.29, 29.63], [-3.33, 3.5, 29.92], [-8.96, -1.61, 30.22], [-11.62, 0.92, 6.58], [-8.87, 2.26, 7.02], [-6.23, -3.78, 7.34], [-8.01, 3.79, 7.78], [-6.22, 3.34, 7.58], [-5.31, -1.96, 7.95], [-3.04, -0.67, 8.05], [-11.58, 0.12, 8.35], [-9.03, 1.13, 8.8], [-6.88, 0.59, 8.94], [-8.18, 3.03, 9.49], [-6.03, 2.46, 9.54], [-5.47, -2.82, 9.93], [-5.46, 4.29, 10.24], [-5.07, -0.72, 10.42], [-8.81, 0.36, 10.74], [-0.43, -0.32, 10.87], [-10.73, 1.01, 10.98], [-8.05, -4.83, 11.36], [-5.32, -3.52, 11.83], [-5.03, 5.67, 12.71], [-10.81, 0.65, 13.18], [-8.14, -5.2, 13.53], [-9.9, 2.49, 13.67], [-8.15, 1.82, 13.76], [-7.2, -3.45, 14.11], [-4.9, -2.11, 14.3], [-6.83, -1.34, 14.63], [-4.29, -0.3, 15.01], [-2.16, -0.86, 15.15], [-10.09, 1.6, 15.57], [-7.96, 1.04, 15.71], [-7.32, -4.27, 16.09], [-7.35, 2.85, 16.42], [-6.95, -2.15, 16.61], [-4.1, -1.08, 16.96], [-7.07, 4.59, 17.05], [-6.01, -0.4, 17.19], [-8.06, 0.09, 17.54], [-7.22, -4.93, 18.01], [-6.93, 4.26, 18.89], [-6.09, -0.77, 19.36], [-1.52, -0.27, 19.72], [-11.8, 1.07, 19.85], [-10.05, 0.41, 19.94], [-7.2, 1.48, 20.3], [-6.8, -3.53, 20.48], [-6.83, 3.59, 20.81], [-6.19, -1.72, 21.2], [-4.06, -2.28, 21.33], [-12.0, 0.18, 21.75], [-3.24, -0.38, 21.89], [-7.32, 0.66, 22.27], [-9.25, 1.43, 22.6], [-6.95, 2.77, 22.79], [-6.01, -2.5, 23.14], [-8.97, 3.18, 23.23], [-6.01, 4.52, 23.37], [-3.35, -1.33, 23.72], [-0.6, -0.01, 24.19], [-8.84, 2.84, 25.07], [-6.09, 4.16, 25.53], [-3.43, -1.68, 25.9], [-5.18, 5.99, 26.04], [-5.35, -1.03, 26.12], [-9.09, 0.05, 26.47], [-6.82, 1.38, 26.66], [-8.73, 2.19, 27.0], [-6.19, 3.19, 27.36], [-5.96, -3.69, 27.54], [-5.37, 5.09, 27.92], [-5.13, -1.77, 28.1], [-2.59, -0.75, 28.48], [-11.11, 0.01, 28.84], [-8.82, 1.33, 28.92], [-5.99, 2.45, 29.24], [-6.11, -4.54, 29.46], [-7.89, 3.11, 29.62], [-5.22, -2.74, 29.89], [-2.37, -1.53, 30.26], [-6.9, -1.8, 43.82], [-6.0, 1.29, 43.09], [-7.93, -3.44, 42.55], [-8.09, -0.32, 42.52], [-5.73, -1.91, 41.88], [-4.65, 1.27, 41.22], [-6.83, 1.3, 40.47], [-7.91, -1.9, 40.15], [-5.66, -1.85, 39.5], [-4.61, 1.31, 38.83], [-6.54, -3.47, 38.14], [-6.69, -0.3, 38.14], [-4.37, -1.9, 37.47], [-7.67, 1.24, 36.8], [-5.41, 1.47, 36.16], [-6.54, -1.99, 35.78], [-4.35, -1.91, 34.97], [-7.6, 1.47, 34.54], [-5.15, -3.46, 33.44], [-5.1, -0.04, 33.96], [-7.39, -1.31, 33.32], [-5.47, 1.02, 31.68], [-3.17, 0.88, 31.99], [-5.33, -1.32, 31.6], [-11.32, -1.8, 43.82], [-10.42, 1.29, 43.09], [-3.82, 2.9, 42.55], [-12.51, -0.32, 42.52], [-10.14, -1.91, 41.88], [-9.07, 1.27, 41.22], [-11.25, 1.3, 40.47], [-3.8, 4.45, 40.15], [-10.08, -1.85, 39.5], [-9.02, 1.31, 38.83], [-2.43, 2.87, 38.14], [-11.11, -0.3, 38.14], [-8.79, -1.9, 37.47], [-7.37, -5.1, 36.8], [-9.77, 1.84, 36.21], [-11.06, -2.06, 35.8], [-8.79, -1.76, 35.11], [-7.32, -4.64, 34.56], [-9.39, -3.28, 33.52], [-9.97, 0.01, 34.37], [-3.28, 4.38, 33.14], [-10.07, 1.4, 31.69], [-7.73, 1.42, 31.9], [-9.65, -0.87, 32.0], [-2.49, -1.8, 43.82], [-1.59, 1.29, 43.09], [-8.24, 2.9, 42.55], [-3.68, -0.32, 42.52], [-6.03, 4.43, 41.88], [-8.76, -5.07, 41.22], [-2.42, 1.3, 40.47], [-3.49, -1.9, 40.15], [-5.97, 4.49, 39.5], [-8.72, -5.03, 38.83], [-6.84, 2.87, 38.14], [-2.28, -0.3, 38.14], [-4.68, 4.44, 37.47], [-3.25, 1.25, 36.78], [-1.0, 1.35, 36.15], [-6.88, 4.32, 35.73], [-4.74, 4.45, 34.91], [-3.11, 1.79, 34.55], [-5.45, 2.73, 33.42], [-0.91, -0.07, 33.83], [-2.94, -1.86, 33.08], [-9.51, -4.82, 31.83], [-12.14, 0.54, 32.02], [-5.37, 4.77, 31.54]], "relaxed_positions_A": [[-5.0, 0.92, 6.58], [-2.25, 2.26, 7.02], [-4.32, 2.57, 7.34], [-9.92, -2.55, 7.78], [-8.12, -3.0, 7.58], [-3.4, 4.38, 7.95], [-9.66, -0.67, 8.05], [-4.96, 0.12, 8.35], [-2.41, 1.13, 8.8], [-8.78, -5.76, 8.94], [-10.08, -3.31, 9.49], [-7.93, -3.88, 9.54], [-3.57, 3.52, 9.93], [-7.36, -2.05, 10.24], [-11.69, -0.72, 10.42], [-2.18, 0.36, 10.74], [-7.05, -0.32, 10.87], [-4.1, 1.01, 10.98], [-6.15, 1.51, 11.36], [-3.41, 2.82, 11.83], [-6.93, -0.67, 12.71], [-4.18, 0.65, 13.18], [-6.24, 1.14, 13.53], [-3.28, 2.49, 13.67], [-1.52, 1.82, 13.76], [-5.3, 2.89, 14.11], [-11.52, -2.11, 14.3], [-4.93, 5.0, 14.63], [-10.91, -0.3, 15.01], [-8.78, -0.86, 15.15], [-3.47, 1.6, 15.57], [-1.34, 1.04, 15.71], [-5.42, 2.08, 16.09], [-9.25, -3.49, 16.42], [-5.05, 4.19, 16.61], [-10.72, -1.08, 16.96], [-8.97, -1.75, 17.05], [-12.63, -0.4, 17.19], [-1.44, 0.09, 17.54], [-5.32, 1.41, 18.01], [-8.84, -2.08, 18.89], [-4.18, 5.58, 19.36], [-8.14, -0.27, 19.72], [-5.18, 1.07, 19.85], [-3.43, 0.41, 19.94], [-9.1, -4.87, 20.3], [-4.9, 2.82, 20.48], [-8.74, -2.75, 20.81], [-4.29, 4.62, 21.2], [-10.68, -2.28, 21.33], [-5.37, 0.18, 21.75], [-9.87, -0.38, 21.89], [-0.7, 0.66, 22.27], [-2.63, 1.43, 22.6], [-8.86, -3.57, 22.79], [-4.1, 3.84, 23.14], [-10.88, -3.17, 23.23], [-7.91, -1.82, 23.37], [-9.97, -1.33, 23.72], [-7.22, -0.01, 24.19], [-2.22, 2.84, 25.07], [-7.98, -2.19, 25.54], [-10.03, -1.7, 25.91], [-7.07, -0.35, 26.03], [-11.93, -1.02, 26.14], [-2.45, 0.06, 26.44], [-8.68, -4.95, 26.66], [-2.09, 2.16, 26.99], [-8.08, -3.14, 27.38], [-4.04, 2.62, 27.53], [-7.25, -1.24, 27.93], [-11.75, -1.82, 28.11], [-9.2, -0.78, 28.47], [-4.48, 0.02, 28.82], [-2.2, 1.3, 28.91], [-7.87, -3.95, 29.32], [-4.24, 1.82, 29.45], [-9.79, -3.29, 29.61], [-3.32, 3.46, 29.91], [-9.09, -1.56, 30.28], [-11.62, 0.92, 6.58], [-8.87, 2.26, 7.02], [-6.23, -3.78, 7.34], [-8.01, 3.79, 7.78], [-6.22, 3.34, 7.58], [-5.31, -1.96, 7.95], [-3.04, -0.67, 8.05], [-11.58, 0.12, 8.35], [-9.03, 1.13, 8.8], [-6.88, 0.59, 8.94], [-8.18, 3.03, 9.49], [-6.03, 2.46, 9.54], [-5.47, -2.82, 9.93], [-5.46, 4.29, 10.24], [-5.07, -0.72, 10.42], [-8.81, 0.36, 10.74], [-0.43, -0.32, 10.87], [-10.73, 1.01, 10.98], [-8.05, -4.83, 11.36], [-5.32, -3.52, 11.83], [-5.03, 5.67, 12.71], [-10.81, 0.65, 13.18], [-8.14, -5.2, 13.53], [-9.9, 2.49, 13.67], [-8.15, 1.82, 13.76], [-7.2, -3.45, 14.11], [-4.9, -2.11, 14.3], [-6.83, -1.34, 14.63], [-4.29, -0.3, 15.01], [-2.16, -0.86, 15.15], [-10.09, 1.6, 15.57], [-7.96, 1.04, 15.71], [-7.32, -4.27, 16.09], [-7.35, 2.85, 16.42], [-6.95, -2.15, 16.61], [-4.1, -1.08, 16.96], [-7.07, 4.59, 17.05], [-6.01, -0.4, 17.19], [-8.06, 0.09, 17.54], [-7.22, -4.93, 18.01], [-6.93, 4.26, 18.89], [-6.09, -0.77, 19.36], [-1.52, -0.27, 19.72], [-11.8, 1.07, 19.85], [-10.05, 0.41, 19.94], [-7.2, 1.48, 20.3], [-6.8, -3.53, 20.48], [-6.83, 3.59, 20.81], [-6.19, -1.72, 21.2], [-4.06, -2.28, 21.33], [-12.0, 0.18, 21.75], [-3.24, -0.38, 21.89], [-7.32, 0.66, 22.27], [-9.25, 1.43, 22.6], [-6.95, 2.77, 22.79], [-6.01, -2.5, 23.14], [-8.97, 3.18, 23.23], [-6.01, 4.52, 23.37], [-3.35, -1.33, 23.72], [-0.6, -0.01, 24.19], [-8.84, 2.84, 25.07], [-6.07, 4.15, 25.52], [-3.41, -1.68, 25.89], [-5.15, 6.0, 26.03], [-5.32, -1.01, 26.11], [-9.08, 0.06, 26.46], [-6.77, 1.4, 26.63], [-8.7, 2.16, 26.98], [-6.17, 3.2, 27.34], [-5.95, -3.71, 27.51], [-5.34, 5.1, 27.91], [-5.12, -1.78, 28.07], [-2.57, -0.74, 28.44], [-11.12, -0.0, 28.84], [-8.8, 1.33, 28.9], [-5.98, 2.44, 29.25], [-6.12, -4.54, 29.33], [-7.9, 3.09, 29.59], [-5.23, -2.76, 29.87], [-2.35, -1.56, 30.21], [-6.97, -1.76, 43.86], [-6.07, 1.33, 43.13], [-8.0, -3.4, 42.59], [-8.16, -0.27, 42.56], [-5.79, -1.86, 41.92], [-4.72, 1.32, 41.26], [-6.9, 1.35, 40.51], [-7.97, -1.85, 40.19], [-5.73, -1.81, 39.54], [-4.67, 1.36, 38.87], [-6.61, -3.42, 38.18], [-6.76, -0.26, 38.18], [-4.44, -1.86, 37.51], [-7.78, 1.28, 36.87], [-5.55, 1.42, 36.15], [-6.61, -1.78, 35.84], [-4.44, -2.0, 35.02], [-7.71, 0.9, 34.59], [-5.12, -3.59, 33.42], [-5.17, -0.1, 33.9], [-7.33, -1.74, 33.23], [-5.41, 1.07, 31.78], [-3.11, 0.65, 32.11], [-5.29, -1.33, 31.57], [-11.38, -1.76, 43.86], [-10.48, 1.33, 43.13], [-3.89, 2.94, 42.59], [-12.57, -0.27, 42.56], [-10.21, -1.86, 41.92], [-9.13, 1.32, 41.26], [-11.31, 1.35, 40.51], [-3.86, 4.49, 40.19], [-10.14, -1.81, 39.54], [-9.09, 1.36, 38.87], [-2.5, 2.92, 38.18], [-11.17, -0.26, 38.18], [-8.85, -1.86, 37.51], [-7.49, -5.07, 36.88], [-9.8, 2.0, 36.17], [-11.11, -2.07, 35.83], [-8.87, -1.57, 35.09], [-7.42, -4.31, 34.72], [-9.58, -3.23, 33.6], [-10.33, 0.06, 34.4], [-3.44, 4.4, 33.12], [-10.04, 1.32, 31.64], [-7.68, 1.58, 32.0], [-9.6, -0.85, 32.14], [-2.56, -1.76, 43.86], [-1.66, 1.33, 43.13], [-8.3, 2.94, 42.59], [-3.74, -0.27, 42.56], [-6.09, 4.48, 41.92], [-8.83, -5.02, 41.26], [-2.48, 1.35, 40.51], [-3.56, -1.85, 40.19], [-6.03, 4.54, 39.54], [-8.78, -4.98, 38.87], [-6.91, 2.92, 38.18], [-2.34, -0.26, 38.18], [-4.74, 4.48, 37.51], [-3.39, 1.29, 36.85], [-1.14, 1.44, 36.2], [-6.94, 4.39, 35.8], [-4.8, 4.49, 34.99], [-3.25, 1.78, 34.55], [-5.61, 2.77, 33.53], [-0.98, -0.0, 33.96], [-3.0, -1.92, 33.13], [-9.57, -4.74, 31.88], [-12.15, 0.72, 32.29], [-5.59, 5.07, 31.63]], "largest_force_eV_per_A": 0.067}, "notes_on_the_results": {"warnings": ["The joined cell has rearranged, moving an atom of Pd in Pd₃S by 1.3 Å, and another search could end elsewhere.", "Alone, the slab of Pd₃S has rearranged, moving an atom of Pd by 1.6 Å. Its bare levels are that slab's, and the work is measured against it."]}, "run_times": ["structure search with the learned potential PET-MAD and D3 (232 atoms): 533 s on 16 vCPUs (Intel Xeon).", "r²SCAN+rVV10 potentials and edges of a bulk crystal in our DFT code (20 atoms): 7 s on 16 vCPUs (AMD EPYC).", "HSE06 band edges of a bulk crystal in our DFT code (20 atoms): 40 s on 60 vCPUs (AMD EPYC).", "r²SCAN+rVV10 relaxation of a slab in our DFT code, 7 runs (72 to 232 atoms): 75 to 1,265 s each on 16 vCPUs (AMD EPYC).", "r²SCAN+rVV10 single point of a slab in our DFT code, 3 runs (232 atoms): 338 to 542 s each on 60 vCPUs (AMD EPYC, Intel Xeon).", "r²SCAN+rVV10 single point of a slab in our DFT code, 4 runs (72 to 160 atoms): 105 to 136 s each on 16 vCPUs (AMD EPYC, Intel Xeon)."]}